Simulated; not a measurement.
{"property": "ideal compressive strength", "host": "NbN", "host_structure": "rock-salt", "load": "compression along [1 1 1]", "series": ["Ideal strengths of rock-salt NbN", "The ideal strength of rock-salt crystals in compression along [1 1 1]"], "definition": "The crystal is shortened along [1 1 1], which is z, with its atoms and the other five stresses relaxed. The stress and strain along z count as positive in compression. The x axis is along [1 -1 0]. The ideal strength is the first peak of the true stress against the engineering strain, along a path that keeps the cell's periodicity and the symmetry that the load leaves. It is an upper bound for a crystal with no defects, and real ones usually fail far below it.", "method": "r²SCAN, PBEsol and RPBE each relaxed the crystal and followed its own path, in VASP 6.6.1 (a patched build), in a cell of 2 atoms with 6,859 k-points and Methfessel–Paxton smearing of 0.2 eV. All values are from plane waves to 600 eV and the PAW datasets Nb_sv_GW and N_GW_new. Stresses were corrected for the basis's Pulay stress. An optimiser of ours relaxed whatever the load's symmetry leaves free, until what was left should change the stress by about 1% or 0.02 GPa, though a point, even the peak, can be some 6% high where the crystal is about to give way. The highest point was then nudged, within that symmetry, and relaxed again more tightly. A fall of under 2% or 0.12 GPa isn't counted as a peak. The peak is the highest calculated point, so its strain can be off by half a step, and its stress can be about 2% low. The runs had no spin, and at the highest stress a start from parallel moments found no lower state. There is no spin–orbit coupling, zero-point motion or temperature.", "known_errors": "Values of this sort haven't been checked against measurements. In a sample of cases, a finer k-mesh with less smearing moved most peaks by under 1%, but several metals' by up to 7%. Where a curve pauses, the mesh can also decide whether that pause counts as the first peak, and so change the value severalfold. Single points in a second code, our DFT code, on the same structures gave most peak stresses within 2%, and all over 1 GPa within 6%. A metal's first slope is less certain than its peak. ", "doubts": ["Some of these results are doubtful; see the notes after them."], "peak_stress_GPa": {"r2SCAN": 36.5, "PBEsol": 37.4, "RPBE": 35.7}, "agreement": "The methods span 1.7 GPa, or 5% of their mean size.", "strain_at_the_peak_percent": {"r2SCAN": 17.3, "PBEsol": 18.0, "RPBE": 18.0}, "how_the_path_ends": {"r2SCAN, PBEsol and RPBE": "The stress passes through a smooth peak."}, "earlier_instability": "Whether a distortion that the path forbids sets in earlier wasn't tested.", "peak_stress_over_modulus_under_this_load_r2SCAN": 0.198, "unstrained_crystal": {"space_group": "Fm-3m (225)", "conventional_cell_to_which_the_indices_refer": {"r2SCAN": {"a_ang": 4.411}, "PBEsol": {"a_ang": 4.381}, "RPBE": {"a_ang": 4.442}}, "modulus_under_this_load_from_the_elastic_constants_r2SCAN_GPa": 184, "the_same_from_a_parabola_through_the_path's_first_three_points_r2SCAN_GPa": 175, "structure_r2SCAN": {"cell_ang": [[-1.56, -0.9, 2.547], [1.56, -0.9, 2.547], [0.0, 1.801, 2.547]], "atoms_ang": ["Nb 0.000 0.000 0.000", "N 0.000 0.000 3.820"]}}, "path_r2SCAN": {"columns": ["strain_percent", "stress_GPa", "energy_meV_per_atom", "volume_change_percent", "strain_along_x_percent", "strain_along_y_percent", "the_Nb–N_bond_that_stretches_most_ang"], "rows": ["0.0 | 0.0 | 0.0 | 0.0 | 0.0 | 0.0 | 2.206", "0.8 | 1.48 | 0.4 | -0.2 | 0.3 | 0.3 | 2.205", "2.0 | 4.03 | 2.6 | -0.4 | 0.8 | 0.8 | 2.203", "4.0 | 9.66 | 11.8 | -1.0 | 1.6 | 1.6 | 2.2", "6.0 | 16.1 | 29.7 | -1.6 | 2.3 | 2.3 | 2.197", "8.0 | 21.9 | 56.7 | -2.1 | 3.1 | 3.1 | 2.196", "10.0 | 27.3 | 91.9 | -2.7 | 4.0 | 4.0 | 2.196", "12.0 | 32.3 | 135.6 | -3.2 | 4.9 | 4.9 | 2.196", "14.0 | 34.6 | 185.7 | -3.5 | 5.9 | 5.9 | 2.2", "16.0 | 36.0 | 239.1 | -3.7 | 7.0 | 7.0 | 2.205", "17.3 | 36.5 | 276.2 | -3.9 | 7.8 | 7.8 | 2.208", "18.0 | 36.5 | 295.5 | -4.0 | 8.2 | 8.2 | 2.21", "19.0 | 35.6 | 323.8 | -4.1 | 8.8 | 8.8 | 2.215", "20.0 | 34.4 | 351.7 | -4.1 | 9.5 | 9.5 | 2.219"]}, "path_PBEsol_strain_percent_and_stress_GPa": "0.0 -0.02; 0.8 1.57; 2.0 4.23; 4.0 10.0; 6.0 16.6; 8.0 22.2; 10.0 27.5; 12.0 32.7; 14.0 35.2; 16.0 37.0; 18.0 37.4; 19.0 36.9; 20.0 36.0", "path_RPBE_strain_percent_and_stress_GPa": "0.0 0.0; 0.8 1.44; 2.0 3.87; 4.0 9.13; 6.0 15.1; 8.0 20.5; 10.0 25.6; 12.0 30.5; 14.0 33.2; 16.0 35.0; 18.0 35.7; 19.0 35.3; 20.0 34.3", "at_the_highest_stress_r2SCAN": {"space_group": "R-3m (166)", "stresses_xx_yy_zz_yz_xz_xy_GPa_tension_positive": [-0.01, -0.01, -36.5, 0.0, 0.0, 0.0], "bonds_in_the_cell_with_their_lengths_unstrained_and_here_ang": ["6 Nb–N: 2.21 to 2.21"], "structure": {"cell_ang": [[-1.681, -0.971, 2.106], [1.681, -0.971, 2.106], [0.0, 1.941, 2.106]], "atoms_ang": ["Nb 0.000 0.000 0.000", "N 0.000 0.000 3.159"]}}, "notes_on_the_results": {"doubts": ["In r²SCAN this structure is unstable, or nearly so, even with no load: its lowest phonon is 10.63i THz at q = (1, 0, 0), and its stiffness's least eigenvalue 65 GPa. So the values are those of a crystal that may distort only as far as its cell and symmetry allow."]}, "run_times": ["r²SCAN relaxation of the crystal, in VASP (2 atoms): 236 s on 16 vCPUs (AMD EPYC).", "r²SCAN relaxations along the path, in VASP (2 atoms): 1,033 s on 16 vCPUs (AMD EPYC).", "r²SCAN single point at the peak, and a trial of moments, in VASP (2 atoms): 121 s on 16 vCPUs (AMD EPYC).", "r²SCAN phonons and stiffness of the unstrained crystal, in VASP (32 atoms): 1,717 s on 32 vCPUs (AMD EPYC).", "PBEsol relaxation of the crystal, in VASP (2 atoms): 28 s on 16 vCPUs (Intel Xeon).", "PBEsol relaxations along the path, in VASP (2 atoms): 280 s on 16 vCPUs (Intel Xeon).", "RPBE relaxation of the crystal, in VASP (2 atoms): 28 s on 16 vCPUs (AMD EPYC).", "RPBE relaxations along the path, in VASP (2 atoms): 381 s on 16 vCPUs (AMD EPYC)."]}